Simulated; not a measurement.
{"series": "Paramagnetic pairs with Si on a site of Al in θ-Al₂O₃, at the charge +1", "what_changes": "its partner (a small v is a vacancy)", "about": "These values are gathered from the members' own records, and the series may have further members that aren't given here. A pair of members is compared in the methods that have both. The methods disagree on it if two put it in opposite orders, each by more than any stated margin, and it's otherwise too close to tell if one is within that margin. Signs are counted likewise. A percentage is null where the mean size is within the margin. Agreement between methods doesn't show that they're right.", "quantities": [{"quantity": "the principal hyperfine coupling of ²⁷Al, for the shell and along the axis where it's largest in HSE06, in MHz", "methods_and_checks": ["These are calculated by DFT in VASP, in HSE06, a dielectric-dependent PBE0, r²SCAN and PBEsol, all at HSE06's static structure, with no spin–orbit coupling. Even in the hybrids, a small isotropic part can be off by tens of per cent or more for that reason, as each record's tests on radicals show. Each cell has one k-point. For the same spin density a coupling goes as 1/S. Against measured couplings, HSE06's median error in size was 7% for nuclei other than transition-metal guests' own, which passed our check, and 39% for those, which missed it: d³ and d⁵ ions were too small, and the d⁷ and d⁸ ions of Co, Ni and Cu too large."], "members": [{"member": "H_i, S = 1/2", "note": "on site 1 of Al's 2 kinds (4 O at a mean 1.77 Å in the crystal); never the lowest charge", "HSE06": 22.3, "DD-PBE0": 20.9, "r²SCAN": 23.8, "PBEsol": 28.6}, {"member": "Hf_Al, S = 1/2", "note": "on site 1 of Al's 2 kinds (4 O at a mean 1.77 Å in the crystal) and site 2 of Al's 2 kinds (6 O at a mean 1.93 Å in the crystal); never the lowest charge", "HSE06": 67.9, "DD-PBE0": 63.6, "r²SCAN": 70.1, "PBEsol": 84.8}, {"member": "Mg_Al, S = 1/2", "note": "on site 1 of Al's 2 kinds (4 O at a mean 1.77 Å in the crystal) and site 2 of Al's 2 kinds (6 O at a mean 1.93 Å in the crystal)", "HSE06": -24.1, "DD-PBE0": -25.1, "r²SCAN": -20.6, "PBEsol": -15.3}, {"member": "N_O, S = 1/2", "note": "on site 1 of Al's 2 kinds (4 O at a mean 1.77 Å in the crystal) and site 3 of O's 3 kinds (3 Al at a mean 1.79 Å in the crystal)", "HSE06": -30.9, "DD-PBE0": -32.2, "r²SCAN": -31.9, "PBEsol": -26.9}, {"member": "Si_Al, S = 1/2", "note": "on site 1 of Al's 2 kinds (4 O at a mean 1.77 Å in the crystal) and site 1 of Al's 2 kinds (4 O at a mean 1.77 Å in the crystal); never the lowest charge", "HSE06": 80.6, "DD-PBE0": 76.6, "r²SCAN": 83.7, "PBEsol": 95.8}], "agreement": {"margin": 1.0, "all methods": {"on_each_member's_sign": {"agree": 5, "disagree": 0}, "on_each_pair's_order": {"agree": 10, "disagree": 0}}, "DD-PBE0 against HSE06": {"on_each_member's_sign": {"agree": 5, "disagree": 0}, "on_each_pair's_order": {"agree": 10, "disagree": 0}, "mean_difference": -2.4, "mean_absolute_difference_as_percent_of_the_mean_size": 5.3, "mean_absolute_difference_in_changes_between_members_as_percent_of_their_mean_size": 3.0}, "r²SCAN against HSE06": {"on_each_member's_sign": {"agree": 5, "disagree": 0}, "on_each_pair's_order": {"agree": 10, "disagree": 0}, "mean_difference": 1.86, "mean_absolute_difference_as_percent_of_the_mean_size": 5.0, "mean_absolute_difference_in_changes_between_members_as_percent_of_their_mean_size": 3.4}, "PBEsol against HSE06": {"on_each_member's_sign": {"agree": 5, "disagree": 0}, "on_each_pair's_order": {"agree": 10, "disagree": 0}, "mean_difference": 10.2, "mean_absolute_difference_as_percent_of_the_mean_size": 22.7, "mean_absolute_difference_in_changes_between_members_as_percent_of_their_mean_size": 11.0}}}, {"quantity": "the principal hyperfine coupling of ¹⁷O, for the shell and along the axis where it's largest in HSE06, in MHz", "methods_and_checks": ["These are calculated by DFT in VASP, in HSE06, a dielectric-dependent PBE0, r²SCAN and PBEsol, all at HSE06's static structure, with no spin–orbit coupling. Even in the hybrids, a small isotropic part can be off by tens of per cent or more for that reason, as each record's tests on radicals show. Each cell has one k-point. For the same spin density a coupling goes as 1/S. Against measured couplings, HSE06's median error in size was 7% for nuclei other than transition-metal guests' own, which passed our check, and 39% for those, which missed it: d³ and d⁵ ions were too small, and the d⁷ and d⁸ ions of Co, Ni and Cu too large."], "members": [{"member": "H_i, S = 1/2", "note": "on site 1 of Al's 2 kinds (4 O at a mean 1.77 Å in the crystal); never the lowest charge", "HSE06": -214.0, "DD-PBE0": -221.0, "r²SCAN": -221.0, "PBEsol": -189.0}, {"member": "Hf_Al, S = 1/2", "note": "on site 1 of Al's 2 kinds (4 O at a mean 1.77 Å in the crystal) and site 2 of Al's 2 kinds (6 O at a mean 1.93 Å in the crystal); never the lowest charge", "HSE06": -120.0, "DD-PBE0": -119.0, "r²SCAN": -127.0, "PBEsol": -124.0}, {"member": "Mg_Al, S = 1/2", "note": "on site 1 of Al's 2 kinds (4 O at a mean 1.77 Å in the crystal) and site 2 of Al's 2 kinds (6 O at a mean 1.93 Å in the crystal)", "HSE06": -292.0, "DD-PBE0": -316.0, "r²SCAN": -250.0, "PBEsol": -148.0}, {"member": "N_O, S = 1/2", "note": "on site 1 of Al's 2 kinds (4 O at a mean 1.77 Å in the crystal) and site 3 of O's 3 kinds (3 Al at a mean 1.79 Å in the crystal)", "HSE06": -45.3, "DD-PBE0": -44.2, "r²SCAN": -51.5, "PBEsol": -49.6}, {"member": "Si_Al, S = 1/2", "note": "on site 1 of Al's 2 kinds (4 O at a mean 1.77 Å in the crystal) and site 1 of Al's 2 kinds (4 O at a mean 1.77 Å in the crystal); never the lowest charge", "HSE06": -212.0, "DD-PBE0": -215.0, "r²SCAN": -216.0, "PBEsol": -204.0}], "agreement": {"margin": 1.0, "all methods": {"on_each_member's_sign": {"agree": 5, "disagree": 0}, "on_each_pair's_order": {"agree": 7, "disagree": 3}}, "DD-PBE0 against HSE06": {"on_each_member's_sign": {"agree": 5, "disagree": 0}, "on_each_pair's_order": {"agree": 10, "disagree": 0}, "mean_difference": -6.38, "mean_absolute_difference_as_percent_of_the_mean_size": 4.1, "mean_absolute_difference_in_changes_between_members_as_percent_of_their_mean_size": 9.9}, "r²SCAN against HSE06": {"on_each_member's_sign": {"agree": 5, "disagree": 0}, "on_each_pair's_order": {"agree": 10, "disagree": 0}, "mean_difference": 3.56, "mean_absolute_difference_as_percent_of_the_mean_size": 7.5, "mean_absolute_difference_in_changes_between_members_as_percent_of_their_mean_size": 17.2}, "PBEsol against HSE06": {"on_each_member's_sign": {"agree": 5, "disagree": 0}, "on_each_pair's_order": {"agree": 7, "disagree": 3}, "mean_difference": 33.7, "mean_absolute_difference_as_percent_of_the_mean_size": 21.0, "mean_absolute_difference_in_changes_between_members_as_percent_of_their_mean_size": 55.4}}}]}